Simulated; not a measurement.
{"formula": "Sr8Rh3TaO16", "space_group": "I-4", "property": "magnetic ground state among collinear orders", "method": {"name": "r²SCAN", "program": "dft", "known_error": "On oxides and halides that come out as metals without a U in our tests, it told rightly whether a magnet has a net moment or is an antiferromagnet in 25 of 44, and gave moments to 32 of 38 that have no magnetic order. Its competing phases and elements may have used one too. Put on one zero, their energies agreed within 0.13 meV per atom in nine of ten, but about one magnetic run in fifty ended in another state."}, "notes": ["The moments are spins alone, and a site's is that within a sphere whose radius is about 0.4 of its atom's shortest bond. That holds only a third to three quarters of a 4d or 5d ion's spin.", "A label such as Rh1 counts that element's sites, in the structure's order.", "The values with spin–orbit coupling rest on a further run, with no atom moved and the spins started along c. All the others leave it out.", "Without a U, r²SCAN can turn an insulating oxide or halide with moments into a metal.", "The magnetic orders were compared without spin–orbit coupling, which is strong on Rh, and can change which is lowest.", "r²SCAN can give a metal moments that are too large, or that the real one lacks, and can choose the wrong order."], "caution": "Some of these results are doubtful; see the notes after them.", "values": {"magnetic_order": "ferromagnetic", "kind_of_order_is_decided_in_this_method": false, "net_moment_μB_per_formula_unit": 1.64, "magnetisation_T": 0.049, "site_moments_μB": {"Rh1": 0.48, "Rh2": 0.48, "Rh3": -0.1, "O5": 0.13}, "spin_polarisation_at_fermi_level_percent": -63, "with_spin_orbit": {"sizes_of_spin_moments_μB": {"Rh": {"from": 0.09, "to": 0.47}}, "net_spin_moment_μB_per_formula_unit": 1.92}, "without_it_on_the_same_k_points": {"sizes_of_spin_moments_μB": {"Rh": {"from": 0.11, "to": 0.48}}, "net_spin_moment_μB_per_formula_unit": 1.61}, "list_of_orders": [{"order": "parallel spins", "energy_meV_per_magnetic_atom": -0.3}, {"order": "spins opposed in none of the Rh1–Rh2 pairs at 3.90 Å and all at 12.79 Å", "energy_meV_per_magnetic_atom": -0.1}, {"order": "spins opposed in 1/4 of the Rh1–Rh2 pairs at 3.90 Å and none at 12.79 Å", "energy_meV_per_magnetic_atom": 12.9}, {"order": "spins opposed in half of the Rh1–Rh2 pairs at 3.90 Å and none at 12.79 Å (0.3 μB on Rh)", "energy_meV_per_magnetic_atom": 36}]}, "structure": {"cell": {"a": 5.515, "c": 25.585}, "sites": [["Sr", "4e", 0, 0, 0.1753], ["Sr", "4e", 0, 0, 0.3247], ["Sr", "4f", 0, 0.5, 0.0734], ["Sr", "4f", 0, 0.5, 0.5721], ["Rh", "2a", 0, 0, 0], ["Rh", "2b", 0, 0, 0.5], ["Rh", "2c", 0, 0.5, 0.25], ["Ta", "2d", 0, 0.5, 0.75], ["O", "4e", 0, 0, 0.0805], ["O", "4e", 0, 0, 0.4195], ["O", "4f", 0, 0.5, 0.1686], ["O", "4f", 0, 0.5, 0.6706], ["O", "8g", 0.2089, 0.2911, 0.0002], ["O", "8g", 0.2362, 0.2407, 0.75]], "relaxed_in": "r²SCAN", "starting_structure": "a guess, made by putting other elements into another crystal's structure, and relaxing or resizing it with learned potentials"}, "ground_state": {"method": "r²SCAN", "program": "dft", "energy_above_hull_meV_per_atom": 2}, "notes_on_the_results": {"notes": ["By their coarse meshes of k-points, the list's energies can be several meV off.", "The polarisation is averaged over about 0.1 eV, and is negative since it favours the minority spin.", "The magnetic order is undecided, since the lowest states are too close to rank with confidence. One of them has a net moment of 2.0 μB per formula unit, and the values are for another. The pairs that O bridges at over 140° are Rh–O–Rh at 3.90 Å (161°).", "No state is clearly lower than this one, of those found from 18 collinear starts. The list's distances and energies, per magnetic atom, are from rougher runs with fewer k-points, on the structure relaxed from parallel spins. With the two compared states relaxed and with the full k-points, the best other state lies within 0.1 meV per magnetic atom of it. The list leaves out the state without moments, which lies at +61. The atoms that count as magnetic here are 2/3 of the Rh.", "It isn't a half-metal: the majority spin has a gap of 0.48 eV, but the Fermi level lies 0.20 eV below it."]}}